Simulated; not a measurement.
{"series": "Adsorption of GeH4 on H-ended (100) faces", "what_changes": "the semiconductor", "about": "These values are gathered from the members' own records, and the series may have further members that aren't given here. A pair of members is compared in the methods that have both. The methods disagree on it if two put it in opposite orders, each by more than any stated margin, and it's otherwise too close to tell if one is within that margin. Signs are counted likewise. A percentage is null where the mean size is within the margin. Agreement between methods doesn't show that they're right.", "quantities": [{"quantity": "adsorption energy, in eV", "methods_and_checks": ["Plane-wave PAW DFT, with one adsorbate in a periodic slab's cell. A learned potential proposed the poses, r²SCAN+rVV10 relaxed the best, and the other functionals took its lowest structure, which they relaxed again on metals and left as it was elsewhere, so another form may be lower in them. Each value is for the lowest structure found in which the adsorbate stays whole, counted from the clean slab and the free adsorbate, and is negative for binding. A member that reacted in every start, or in effect in its lowest structure, is missing. Reactions weren't searched for and no barrier was calculated, so a member with no remark on a lower product may be only metastable too. Members can also differ in their cell, as each one's coverage shows, and unlike surfaces in their slab's thickness and in how fully they're ended."], "members": [{"member": "Si(100)-(2×1), with one H on each dimer atom", "note": "0.8 per nm²; no bond to the surface; its class is unchecked against measurements", "r²SCAN+rVV10": -0.19, "rev-vdW-DF2": -0.19, "RPBE-D3": -0.18, "HSE06-D3": -0.3, "ωB97M-V": -0.27}, {"member": "Si₀.₅Ge₀.₅(100)-(2×1), with one H on each dimer atom", "note": "0.8 per nm²; no bond to the surface; its class is unchecked against measurements", "r²SCAN+rVV10": -0.21, "rev-vdW-DF2": -0.2, "RPBE-D3": -0.2, "HSE06-D3": -0.32, "ωB97M-V": -0.28}, {"member": "Ge(100)-(2×1), with one H on each dimer atom", "note": "0.8 per nm²; no bond to the surface; its class is unchecked against measurements", "r²SCAN+rVV10": -0.21, "rev-vdW-DF2": -0.19, "RPBE-D3": -0.2, "HSE06-D3": -0.32, "ωB97M-V": -0.28}], "agreement": {"margin": 0.05, "all methods": {"on_each_member's_sign": {"agree": 3, "disagree": 0}, "on_each_pair's_order": {"agree": 0, "disagree": 0, "too_close_to_tell": 3}}, "rev-vdW-DF2 against r²SCAN+rVV10": {"on_each_member's_sign": {"agree": 3, "disagree": 0}, "on_each_pair's_order": {"agree": 0, "disagree": 0, "too_close_to_tell": 3}, "mean_difference": 0.01, "mean_absolute_difference_as_percent_of_the_mean_size": 4.9, "mean_absolute_difference_in_changes_between_members_as_percent_of_their_mean_size": null}, "RPBE-D3 against r²SCAN+rVV10": {"on_each_member's_sign": {"agree": 3, "disagree": 0}, "on_each_pair's_order": {"agree": 0, "disagree": 0, "too_close_to_tell": 3}, "mean_difference": 0.01, "mean_absolute_difference_as_percent_of_the_mean_size": 4.9, "mean_absolute_difference_in_changes_between_members_as_percent_of_their_mean_size": null}, "HSE06-D3 against r²SCAN+rVV10": {"on_each_member's_sign": {"agree": 3, "disagree": 0}, "on_each_pair's_order": {"agree": 0, "disagree": 0, "too_close_to_tell": 3}, "mean_difference": -0.11, "mean_absolute_difference_as_percent_of_the_mean_size": 54.1, "mean_absolute_difference_in_changes_between_members_as_percent_of_their_mean_size": null}, "ωB97M-V against r²SCAN+rVV10": {"on_each_member's_sign": {"agree": 3, "disagree": 0}, "on_each_pair's_order": {"agree": 0, "disagree": 0, "too_close_to_tell": 3}, "mean_difference": -0.0733, "mean_absolute_difference_as_percent_of_the_mean_size": 36.1, "mean_absolute_difference_in_changes_between_members_as_percent_of_their_mean_size": null}}}]}